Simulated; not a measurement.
{"material": "amorphous As₃₅Ge₁₅Si₇Te₄₃", "family": "chalcogenide glasses", "design": {"Ge": 15, "As": 35, "Sb": 0, "Si": 7, "Ga": 0, "chalcogens": {"Te": 100}}, "nominal_atomic_percent": {"As": 35, "Ge": 15, "Si": 7, "Te": 43.0}, "method": "One small cell of this glass, which a learned potential quenched from the melt. r²SCAN-D3 in the DFT code relaxed the atoms without spin, in a cell whose volume the potential had set, and HSE06 was run on the result. A gap lies between a cell's highest filled and lowest empty levels at Γ. The gap without tail states leaves about four orbitals per hundred atoms out of each band. The formation energy is from the elements' crystals, with no correction. The quench is many orders of magnitude faster than any real melt's, and the glass has no hydrogen or pores, so a deposited film may be denser or lighter. This composition may crystallise or unmix when it is really melted. In tests r²SCAN-D3 lowered the potential's resting cells by 20 to 75 meV/atom, so the potential's structures are approximate.", "check_against_measurements": "None of these values has been checked against measurements.", "atoms_in_the_cell": {"As": 28, "Ge": 12, "Si": 5, "Te": 35}, "shows_crystalline_order": false, "formation_energy_ev_per_atom": 0.078, "r2scan_gap_ev": 0.505, "r2scan_gap_without_tail_states_ev": 1.004, "hse06_gap_ev": 0.7, "hse06_gap_without_tail_states_ev": 1.316, "relaxation": {"converged": true, "steps": 14, "energy_change_ev": -2.338, "largest_force_left_ev_per_angstrom": 0.045}, "structure_from_the_learned_potential": {"cubic_cell_side_angstrom": 13.625, "positions_angstrom": {"As": [[9.707, 9.894, 12.917], [3.37, 7.142, 2.325], [0.22, 7.48, 6.716], [2.036, 7.86, 0.392], [12.485, 13.395, 9.604], [5.839, 0.491, 6.149], [11.198, 9.068, 4.962], [10.957, 5.057, 0.578], [2.845, 5.189, 8.787], [13.14, 2.082, 8.957], [2.283, 10.279, 0.953], [1.955, 11.095, 12.255], [2.286, 10.839, 7.915], [8.627, 5.559, 13.514], [8.906, 6.088, 11.082], [13.372, 7.383, 2.418], [4.211, 10.438, 6.353], [10.429, 2.518, 3.166], [0.525, 5.233, 7.811], [10.289, 4.991, 2.976], [4.79, 0.976, 1.754], [12.534, 5.559, 3.97], [3.358, 11.73, 4.397], [3.427, 0.305, 5.559], [2.518, 3.845, 3.807], [6.445, 2.101, 3.245], [9.529, 10.39, 3.676], [2.778, 13.344, 12.928]], "Ge": [[3.473, 7.217, 11.988], [2.982, 1.445, 3.397], [10.213, 0.287, 8.734], [11.742, 10.852, 6.661], [4.761, 10.444, 1.059], [8.453, 1.85, 1.782], [9.059, 9.218, 8.781], [11.953, 7.575, 8.312], [8.068, 10.848, 7.068], [9.44, 0.468, 12.357], [5.37, 2.15, 7.965], [11.145, 3.854, 6.62]], "Si": [[3.94, 4.792, 2.136], [11.832, 0.327, 11.845], [0.677, 0.27, 0.301], [1.91, 8.467, 8.067], [11.46, 7.332, 1.003]], "Te": [[7.414, 9.498, 4.944], [13.182, 2.242, 12.787], [4.137, 10.21, 10.978], [13.089, 9.809, 3.328], [3.879, 3.507, 13.578], [5.672, 8.048, 1.495], [5.778, 12.049, 7.85], [1.326, 8.204, 10.523], [9.856, 12.742, 6.284], [3.965, 7.142, 7.45], [0.708, 0.275, 2.811], [6.368, 4.691, 2.842], [6.472, 5.263, 10.378], [5.128, 1.358, 10.433], [2.465, 0.678, 10.482], [8.732, 12.996, 0.995], [9.576, 6.95, 7.516], [0.494, 11.925, 6.316], [3.108, 3.117, 7.186], [8.374, 12.901, 10.284], [7.992, 8.601, 11.265], [11.876, 8.462, 12.433], [1.952, 4.901, 12.209], [11.612, 10.06, 9.251], [8.233, 2.872, 12.975], [9.027, 2.739, 5.382], [5.986, 11.491, 12.637], [12.623, 12.068, 13.337], [9.256, 8.529, 1.643], [0.362, 4.095, 2.327], [12.922, 1.83, 6.349], [7.123, 4.087, 7.968], [10.591, 2.956, 9.251], [5.588, 12.149, 2.974], [12.849, 5.838, 10.068]]}}, "structure_relaxed_by_dft": {"cubic_cell_side_angstrom": 13.625, "positions_angstrom": {"As": [[9.556, 9.652, 13.136], [3.302, 7.282, 2.343], [13.563, 7.521, 6.976], [2.095, 7.894, 0.272], [12.503, 13.329, 9.694], [5.772, 0.623, 6.075], [11.282, 8.99, 5.0], [11.025, 4.938, 0.521], [2.846, 5.333, 8.719], [13.155, 2.037, 9.01], [2.409, 10.267, 0.848], [2.129, 11.168, 12.186], [2.367, 10.772, 7.835], [8.699, 5.597, 0.021], [8.958, 6.163, 11.224], [13.478, 7.23, 2.536], [4.219, 10.436, 6.17], [10.409, 2.425, 3.214], [0.418, 5.291, 7.903], [10.281, 4.861, 2.891], [4.775, 1.132, 1.712], [12.456, 5.431, 4.017], [3.324, 11.86, 4.377], [3.331, 0.394, 5.58], [2.432, 3.964, 3.806], [6.436, 2.135, 3.28], [9.72, 10.299, 3.563], [2.841, 13.444, 12.847]], "Ge": [[3.562, 7.061, 11.949], [2.982, 1.564, 3.385], [10.301, 0.37, 8.592], [11.635, 10.891, 6.609], [4.881, 10.49, 1.034], [8.429, 1.871, 1.799], [8.582, 9.155, 8.554], [11.771, 7.545, 8.845], [8.185, 10.908, 6.704], [9.312, 0.44, 12.384], [5.339, 2.225, 8.04], [11.323, 3.952, 6.589]], "Si": [[3.889, 4.936, 2.185], [11.724, 0.246, 11.895], [0.686, 0.251, 0.193], [1.88, 8.43, 7.965], [11.649, 7.164, 0.984]], "Te": [[7.369, 9.623, 4.575], [13.037, 2.202, 12.83], [4.326, 10.266, 11.039], [13.197, 9.757, 3.354], [4.361, 3.817, 13.601], [5.727, 8.066, 1.6], [5.832, 12.025, 7.604], [1.555, 8.233, 10.488], [9.915, 12.952, 5.955], [3.809, 7.137, 7.023], [0.805, 0.242, 2.717], [6.195, 4.771, 3.262], [6.523, 5.384, 10.419], [5.241, 1.001, 10.346], [2.419, 0.664, 10.412], [8.835, 12.972, 1.219], [9.597, 7.033, 7.287], [0.402, 12.04, 6.579], [2.927, 3.033, 7.465], [8.28, 13.179, 10.099], [7.8, 8.519, 11.636], [11.761, 8.362, 12.395], [2.157, 4.669, 12.113], [10.997, 10.293, 9.106], [8.224, 2.818, 12.932], [9.085, 2.758, 5.472], [6.168, 11.595, 12.672], [12.571, 12.071, 13.489], [9.342, 8.062, 1.805], [0.227, 3.929, 2.407], [12.957, 1.757, 6.37], [7.134, 4.181, 7.964], [10.676, 3.065, 9.169], [5.567, 12.268, 2.985], [12.945, 5.305, 10.307]]}}, "run_times": ["a learned potential's quench at 0.5 K/ps in LAMMPS, 4 melts to a run, 4 runs (400 atoms): 4,292 to 7,811 s each on 4 vCPUs (AMD EPYC, Intel Xeon).", "a learned potential's quench of 6 small cells in LAMMPS (80 atoms): 217 s on 4 vCPUs (AMD EPYC).", "r²SCAN-D3 relaxation, 6 runs (79 to 81 atoms): 116 to 327 s each on 16 vCPUs (AMD EPYC, Intel Xeon).", "r²SCAN-D3 single point, 6 runs (79 to 81 atoms): 9 to 27 s each on 16 vCPUs (AMD EPYC, Intel Xeon).", "HSE06 single point, 6 runs (79 to 81 atoms): 25 to 77 s each on 16 vCPUs (AMD EPYC, Intel Xeon)."]}